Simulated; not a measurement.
{"series": "Mg clusters on bare Si(100), with buckled dimers (p(2×2))", "what_changes": "the number of atoms", "about": "These values are gathered from the members' own records, and the series may have further members that aren't given here. A pair of members is compared in the methods that have both. The methods disagree on it if two put it in opposite orders, each by more than any stated margin, and it's otherwise too close to tell if one is within that margin. Signs are counted likewise. A percentage is null where the mean size is within the margin. Agreement between methods doesn't show that they're right.", "quantities": [{"quantity": "heaped less flat, for the whole cluster (positive if flat is lower), in eV", "methods_and_checks": ["Slab DFT in our DFT code, on the lowest flat and heaped clusters that a search with learned potentials and DFT found. Each semilocal method relaxed those, and any hybrid's or VASP's values are single points. A positive binding is a gain. One that breaks or much stretches a bond of the slab counts as reacted, and is used only where no other was found, or where most clusters react. A cluster is heaped if an atom sits on top of others, or stands over 1.2 Å above one and clearly further from the slab, so an upright one counts. Any other is called flat, and can be tilted, puckered or even three-dimensional. Either may be a saddle. This method missed our own marks against measurements. In r²SCAN+rVV10, dimers' binding on metals had a median error of 47% (0.09 eV; always guessing the measured median gives 34%), too strong in 6 of 14, with the right sign in 10 of 11 changes over 0.1 eV. Lone atoms' binding, nearly all on metals, had a median error of 26% (0.53 eV; always guessing the measured median gives 15%), too strong in 21 of 26, with the right sign in 48 of 62 changes over 0.1 eV. Whether the flat cluster of six is the lower gave the observed wetting in 50 of 59 pairs, and wrongly said 'wets' in 9 and 'does not wet' in 0, while guessing that metals alone are wetted gets 50. No nitride, silica or passivated face was among these. The search can miss a form's lowest cluster, and the slab, its mesh or a sheet's cell can be too small. A search of twice the effort from another seed, on 25 random pairs whose surface mostly stays intact, ended over 0.1 eV lower for 8 of 129 structures and as much higher for 1 (by at most 1.2 eV, or 11% of that one's binding against free atoms). It found 6 forms that the first hadn't, and missed 3. With a denser mesh (and a metal one layer thicker) or a wider sheet, the binding per atom of 12 clusters of four against free atoms moved by at most 0.09 eV (2%). Heaped less flat moved by at most 0.11 eV (10% of its mean size), but for one case whose new search missed the lowest heap, by 2.0 eV."], "members": [{"member": "2 atoms", "note": "In PBEsol and rev-vdW-DF2 a structure is from another search. Its own record lists doubts.", "r²SCAN+rVV10": 1.79, "PBEsol": 1.35, "HSE06+D3(BJ)": 1.5}, {"member": "3 atoms", "note": "In PBEsol and rev-vdW-DF2 a structure is from another search. Its own record lists doubts.", "r²SCAN+rVV10": 1.46}, {"member": "4 atoms", "note": "In PBEsol and rev-vdW-DF2 a structure is from another search. Its own record lists doubts.", "r²SCAN+rVV10": 1.86, "PBEsol": 1.54, "rev-vdW-DF2": 1.59, "HSE06+D3(BJ)": 1.56}, {"member": "5 atoms", "note": "In PBEsol and rev-vdW-DF2 a structure is from another search. Its own record lists doubts.", "r²SCAN+rVV10": 0.98}, {"member": "6 atoms", "note": "Its heaped form reaches 1.6 Å deeper than the flat one, into the surface or a hollow of it, and so isn't a mound on top. In PBEsol and rev-vdW-DF2 a structure is from another search. Its own record lists doubts.", "r²SCAN+rVV10": 1.03, "HSE06+D3(BJ)": 0.76}], "agreement": {"margin": 0.05, "all methods": {"on_each_member's_sign": {"agree": 3, "disagree": 0}, "on_each_pair's_order": {"agree": 3, "disagree": 0}}, "HSE06+D3(BJ) against r²SCAN+rVV10": {"on_each_member's_sign": {"agree": 3, "disagree": 0}, "on_each_pair's_order": {"agree": 3, "disagree": 0}, "mean_difference": -0.287, "mean_absolute_difference_as_percent_of_the_mean_size": 18.4, "mean_absolute_difference_in_changes_between_members_as_percent_of_their_mean_size": 3.6}, "PBEsol against r²SCAN+rVV10": {"on_each_member's_sign": {"agree": 2, "disagree": 0}, "on_each_pair's_order": {"agree": 1, "disagree": 0}, "mean_difference": -0.38, "mean_absolute_difference_as_percent_of_the_mean_size": 20.8, "mean_absolute_difference_in_changes_between_members_as_percent_of_their_mean_size": 171.4}}}, {"quantity": "binding of the last atom, against a lone adatom, in eV", "methods_and_checks": ["Slab DFT in our DFT code, on the lowest flat and heaped clusters that a search with learned potentials and DFT found. Each semilocal method relaxed those, and any hybrid's or VASP's values are single points. A positive binding is a gain. One that breaks or much stretches a bond of the slab counts as reacted, and is used only where no other was found, or where most clusters react. A cluster is heaped if an atom sits on top of others, or stands over 1.2 Å above one and clearly further from the slab, so an upright one counts. Any other is called flat, and can be tilted, puckered or even three-dimensional. Either may be a saddle. This method missed our own marks against measurements. In r²SCAN+rVV10, dimers' binding on metals had a median error of 47% (0.09 eV; always guessing the measured median gives 34%), too strong in 6 of 14, with the right sign in 10 of 11 changes over 0.1 eV. Lone atoms' binding, nearly all on metals, had a median error of 26% (0.53 eV; always guessing the measured median gives 15%), too strong in 21 of 26, with the right sign in 48 of 62 changes over 0.1 eV. Whether the flat cluster of six is the lower gave the observed wetting in 50 of 59 pairs, and wrongly said 'wets' in 9 and 'does not wet' in 0, while guessing that metals alone are wetted gets 50. No nitride, silica or passivated face was among these. The search can miss a form's lowest cluster, and the slab, its mesh or a sheet's cell can be too small. A search of twice the effort from another seed, on 25 random pairs whose surface mostly stays intact, ended over 0.1 eV lower for 8 of 129 structures and as much higher for 1 (by at most 1.2 eV, or 11% of that one's binding against free atoms). It found 6 forms that the first hadn't, and missed 3. With a denser mesh (and a metal one layer thicker) or a wider sheet, the binding per atom of 12 clusters of four against free atoms moved by at most 0.09 eV (2%). Heaped less flat moved by at most 0.11 eV (10% of its mean size), but for one case whose new search missed the lowest heap, by 2.0 eV."], "members": [{"member": "2 atoms", "note": "In PBEsol and rev-vdW-DF2 a structure is from another search. Its own record lists doubts.", "r²SCAN+rVV10": -0.14, "PBEsol": -0.07, "rev-vdW-DF2": -0.27, "HSE06+D3(BJ)": -0.14}, {"member": "3 atoms", "note": "In PBEsol and rev-vdW-DF2 a structure is from another search. Its own record lists doubts.", "r²SCAN+rVV10": -0.36, "PBEsol": 0.11, "rev-vdW-DF2": 0.02}, {"member": "4 atoms", "note": "In PBEsol and rev-vdW-DF2 a structure is from another search. Its own record lists doubts.", "r²SCAN+rVV10": 0.26, "PBEsol": 0.49, "rev-vdW-DF2": 0.43}, {"member": "5 atoms", "note": "In PBEsol and rev-vdW-DF2 a structure is from another search. Its own record lists doubts.", "r²SCAN+rVV10": -0.14, "PBEsol": 0.01, "rev-vdW-DF2": -0.07}, {"member": "6 atoms", "note": "Its heaped form reaches 1.6 Å deeper than the flat one, into the surface or a hollow of it, and so isn't a mound on top. In PBEsol and rev-vdW-DF2 a structure is from another search. Its own record lists doubts.", "r²SCAN+rVV10": 0.0, "PBEsol": 0.3, "rev-vdW-DF2": 0.17}], "agreement": {"margin": 0.05, "all methods": {"on_each_member's_sign": {"agree": 2, "disagree": 1, "too_close_to_tell": 2}, "on_each_pair's_order": {"agree": 7, "disagree": 2, "too_close_to_tell": 1}}, "PBEsol against r²SCAN+rVV10": {"on_each_member's_sign": {"agree": 2, "disagree": 1, "too_close_to_tell": 2}, "on_each_pair's_order": {"agree": 7, "disagree": 2, "too_close_to_tell": 1}, "mean_difference": 0.244, "mean_absolute_difference_as_percent_of_the_mean_size": 135.6, "mean_absolute_difference_in_changes_between_members_as_percent_of_their_mean_size": 68.8}, "rev-vdW-DF2 against r²SCAN+rVV10": {"on_each_member's_sign": {"agree": 3, "disagree": 0, "too_close_to_tell": 2}, "on_each_pair's_order": {"agree": 7, "disagree": 2, "too_close_to_tell": 1}, "mean_difference": 0.132, "mean_absolute_difference_as_percent_of_the_mean_size": 102.2, "mean_absolute_difference_in_changes_between_members_as_percent_of_their_mean_size": 81.2}}}, {"quantity": "energy per atom over the bulk metal, in eV", "methods_and_checks": ["Slab DFT in our DFT code, on the lowest flat and heaped clusters that a search with learned potentials and DFT found. Each semilocal method relaxed those, and any hybrid's or VASP's values are single points. A positive binding is a gain. One that breaks or much stretches a bond of the slab counts as reacted, and is used only where no other was found, or where most clusters react. A cluster is heaped if an atom sits on top of others, or stands over 1.2 Å above one and clearly further from the slab, so an upright one counts. Any other is called flat, and can be tilted, puckered or even three-dimensional. Either may be a saddle. This method missed our own marks against measurements. In r²SCAN+rVV10, dimers' binding on metals had a median error of 47% (0.09 eV; always guessing the measured median gives 34%), too strong in 6 of 14, with the right sign in 10 of 11 changes over 0.1 eV. Lone atoms' binding, nearly all on metals, had a median error of 26% (0.53 eV; always guessing the measured median gives 15%), too strong in 21 of 26, with the right sign in 48 of 62 changes over 0.1 eV. Whether the flat cluster of six is the lower gave the observed wetting in 50 of 59 pairs, and wrongly said 'wets' in 9 and 'does not wet' in 0, while guessing that metals alone are wetted gets 50. No nitride, silica or passivated face was among these. The search can miss a form's lowest cluster, and the slab, its mesh or a sheet's cell can be too small. A search of twice the effort from another seed, on 25 random pairs whose surface mostly stays intact, ended over 0.1 eV lower for 8 of 129 structures and as much higher for 1 (by at most 1.2 eV, or 11% of that one's binding against free atoms). It found 6 forms that the first hadn't, and missed 3. With a denser mesh (and a metal one layer thicker) or a wider sheet, the binding per atom of 12 clusters of four against free atoms moved by at most 0.09 eV (2%). Heaped less flat moved by at most 0.11 eV (10% of its mean size), but for one case whose new search missed the lowest heap, by 2.0 eV."], "members": [{"member": "2 atoms", "note": "In PBEsol and rev-vdW-DF2 a structure is from another search. Its own record lists doubts.", "r²SCAN+rVV10": -0.34, "PBEsol": -0.11, "rev-vdW-DF2": -0.19}, {"member": "3 atoms", "note": "In PBEsol and rev-vdW-DF2 a structure is from another search. Its own record lists doubts.", "r²SCAN+rVV10": -0.24, "PBEsol": -0.16, "rev-vdW-DF2": -0.24}, {"member": "4 atoms", "note": "In PBEsol and rev-vdW-DF2 a structure is from another search. Its own record lists doubts.", "r²SCAN+rVV10": -0.35, "PBEsol": -0.28, "rev-vdW-DF2": -0.37}, {"member": "5 atoms", "note": "In PBEsol and rev-vdW-DF2 a structure is from another search. Its own record lists doubts.", "r²SCAN+rVV10": -0.33, "PBEsol": -0.25, "rev-vdW-DF2": -0.34}, {"member": "6 atoms", "note": "Its heaped form reaches 1.6 Å deeper than the flat one, into the surface or a hollow of it, and so isn't a mound on top. In PBEsol and rev-vdW-DF2 a structure is from another search. Its own record lists doubts.", "r²SCAN+rVV10": -0.35, "PBEsol": -0.28, "rev-vdW-DF2": -0.37}], "agreement": {"margin": 0.04, "all methods": {"on_each_member's_sign": {"agree": 5, "disagree": 0}, "on_each_pair's_order": {"agree": 3, "disagree": 1, "too_close_to_tell": 6}}, "PBEsol against r²SCAN+rVV10": {"on_each_member's_sign": {"agree": 5, "disagree": 0}, "on_each_pair's_order": {"agree": 3, "disagree": 1, "too_close_to_tell": 6}, "mean_difference": 0.106, "mean_absolute_difference_as_percent_of_the_mean_size": 32.9, "mean_absolute_difference_in_changes_between_members_as_percent_of_their_mean_size": 137.5}, "rev-vdW-DF2 against r²SCAN+rVV10": {"on_each_member's_sign": {"agree": 5, "disagree": 0}, "on_each_pair's_order": {"agree": 3, "disagree": 1, "too_close_to_tell": 6}, "mean_difference": 0.02, "mean_absolute_difference_as_percent_of_the_mean_size": 12.4, "mean_absolute_difference_in_changes_between_members_as_percent_of_their_mean_size": 150.0}}}]}